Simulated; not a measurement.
{"material": "I4₁/a SrWO₄(001) on Pa-3 FeS₂(100)", "family": "junctions of semiconductors and insulators", "design": {"substrate": "FeS2", "film": "SrWO4", "fit": 1}, "method": "One abrupt interface between two stoichiometric slabs in vacuum, at 0 K, with the film strained to the substrate. Indices are on the axes of each space group's standard setting. Each crystal was relaxed beforehand in r²SCAN+rVV10 in VASP. The learned potential PET-MAD ranked its faces and endings, and with D3 chose the arrangement, and but for magnetic metals and some other magnets set the film's thinning and inner displacements and each slab's far face, which DFT holds as they are. r²SCAN+rVV10 in our DFT code (PAW, 480 eV, dipole correction) relaxed up to 6 Å on each side of the interface, and the same atoms of each slab alone, for up to three pairs of endings. The values are those of the pair with the highest work of separation less the cost of its two cuts, which is the potential's less what the bare slabs gain in DFT. Band edges are those of the unstrained bulk crystals in HSE06, plus any spin–orbit shift from r²SCAN in VASP, lined up by the atoms' potentials in each slab's middle, and followed to the interface along any field there.", "check_against_measurements": {"summary": "The valence offsets were compared with published measurements on 103 pairs, whatever face was measured, and the conduction offsets on 40, many of them derived from measured gaps. They were 0.91 and 0.93 eV off (root mean square). Half of the valence offsets were within 0.38 eV, but 19 missed by over 1 eV, and the worst by 3.9 eV. Sorted afterwards, those with a face that is said to be made neutral by a partly filled plane, or with a warning of a field, did no better than predicting no change, and those with a gap of over 6 eV were about 1.2 eV off. The work and the dipole are unchecked. About a fifth of the library was added after this comparison: most of its magnets, ordered alloys and semimetals, every crystal of over 24 atoms, and those with Pr, Nd or a noble gas.", "properties": {"valence offset": {"bar": "missed, with a mean error in a change of 0.92 eV, against a bar of 0.35 and 1.76 for predicting no change", "least_change_taken_as_resolved": "0.95 eV"}, "conduction offset": {"bar": "missed, with a mean error in a change of 0.70 eV, against a bar of 0.35 and 1.42 for predicting no change", "least_change_taken_as_resolved": "0.95 eV"}}}, "known_limit": "Our DFT code often warns that a k-mesh, which is shifted off Γ, lacks the crystal's symmetry. For 107 bulk crystals with that warning, the HSE06 gaps were within 0.1 eV of VASP's. Its effect on the slabs is untested.", "warnings": ["Nothing tests how far the two crystals would react in time, or whether this interface could be grown. Other faces, endings or oxygen contents can give very different values."], "substrate": {"formula": "FeS2", "space_group": "Pa-3", "lattice_lengths_A": [5.389, 5.389, 5.389], "face": "(100)", "cells_in_the_ending": 1, "outer_planes_before_relaxing": "S₂, Fe₂ at 0.6 Å, S₂ at 1.2 Å, S₂ at 2.7 Å", "on_the_relaxed_bare_face": "each element's outermost atom lies at a depth of 0.0 Å for S and 0.7 Å for Fe", "hse06_gap_eV": 2.24, "r2scan_rvv10_gap_without_spin_orbit_coupling_eV": 0.92, "spin_orbit_coupling_included": false, "bare_ionisation_energy_eV": 6.45, "bare_electron_affinity_eV": 4.21}, "film": {"formula": "SrWO4", "space_group": "I4_1/a", "lattice_lengths_A": [5.406, 5.406, 11.843], "face": "(001)", "cells_in_the_ending": 1, "outer_planes_before_relaxing": "O₂, SrW at 1.0 Å, O₂ at 2.0 Å, O₂ at 3.0 Å", "on_the_relaxed_bare_face": "each element's outermost atom lies at a depth of 0.0 Å for O, 0.9 Å for Sr and 1.0 Å for W", "note": "The lattice lengths are the unstrained crystal's, and the bare levels the strained film's.", "hse06_gap_eV": 5.95, "r2scan_rvv10_gap_without_spin_orbit_coupling_eV": 4.91, "spin_orbit_coupling_included": true, "bare_ionisation_energy_eV": 8.32, "bare_electron_affinity_eV": 2.37}, "fit": "1 cell of SrWO₄(001) on 1 of FeS₂(100), with [010] along [010], in 29.0 Å² and 96 atoms; the film is strained by −0.3% and −0.3% in the plane and −0.3% along its normal", "values": {"valence_offset_eV": -2.61, "conduction_offset_eV": 1.1, "work_of_separation_J_per_m2": 1.28, "shortest_distance_across_A": 2.1, "interface_dipole_eV": -0.74, "alignment": "straddling (type I), with the lower conduction edge in FeS₂ and the higher valence edge in FeS₂"}, "standard_errors": {}, "definitions": {"valence_offset_eV": "The film's valence edge less the substrate's.", "conduction_offset_eV": "The film's conduction edge less the substrate's.", "work_of_separation_J_per_m2": "The energy to part the interface into two relaxed slabs, with the film still strained.", "shortest_distance_across_A": "The shortest distance between an atom of the substrate and one of the film.", "interface_dipole_eV": "How far joining raises the film's levels against the substrate's, from where a common vacuum level puts them."}, "search": ["the learned potential PET-MAD, with D3's dispersion, relaxed 32 placings, and has a work of separation of 1.11 J/m² for this one", "FeS₂ ends, before relaxing and in one cell of its face, in S₂, Fe₂ at 0.6 Å, S₂ at 1.2 Å, S₂ at 2.7 Å", "SrWO₄ ends, before relaxing and in one cell of its face, in O₂, SrW at 1.0 Å, O₂ at 2.0 Å, O₂ at 3.0 Å"], "other_endings": [], "bonding": "shortest distance across 2.10 Å (O–Fe, the film's atom first); contacts within 1.17 times their covalent radii and 0.7 Å of both atoms' shortest: O–Fe 6.9 per nm² at 2.10–2.11 Å, Sr–S 6.9 per nm² at 2.91–3.03 Å", "structure": {"cell_A": [[5.389, 0.0, 0.0], [0.0, 5.389, 0.0], [0.0, 0.0, 57.6]], "symbols": "S S Fe Fe S S S S Fe Fe S S S S Fe Fe S S S S Fe Fe S S S S Fe Fe S S S S Fe Fe S S S S Fe Fe S S S S Fe Fe S S S S Fe Fe S S O O Sr W O O O O Sr W O O O O Sr W O O O O Sr W O O O O Sr W O O O O Sr W O O O O Sr W O O", "substrate_atoms": 54, "positions_from_the_learned_potential_A": [[3.34, 4.75, 6.88], [4.74, 2.06, 6.88], [5.34, 0.07, 7.6], [2.74, 2.76, 7.6], [2.06, 0.66, 8.02], [0.63, 3.36, 8.02], [3.32, 3.32, 9.55], [4.77, 0.63, 9.55], [5.38, 2.69, 10.16], [2.7, 5.38, 10.16], [2.07, 2.06, 10.78], [0.63, 4.76, 10.78], [3.31, 4.77, 12.22], [4.77, 2.08, 12.22], [0.0, 0.0, 12.84], [2.69, 2.69, 12.84], [2.08, 0.62, 13.46], [0.62, 3.31, 13.46], [3.31, 3.31, 14.92], [4.77, 0.62, 14.92], [0.0, 2.69, 15.54], [2.69, 0.0, 15.54], [2.08, 2.08, 16.16], [0.62, 4.77, 16.16], [3.31, 4.77, 17.61], [4.77, 2.08, 17.61], [0.0, 0.0, 18.23], [2.69, 2.69, 18.23], [2.08, 0.62, 18.85], [0.62, 3.31, 18.85], [3.31, 3.31, 20.31], [4.77, 0.62, 20.31], [0.0, 2.69, 20.93], [2.69, 0.0, 20.93], [2.08, 2.08, 21.55], [0.62, 4.77, 21.55], [3.31, 4.77, 23.0], [4.77, 2.08, 23.0], [0.0, 0.0, 23.62], [2.69, 2.69, 23.62], [2.08, 0.62, 24.24], [0.62, 3.31, 24.24], [3.31, 3.32, 25.69], [4.76, 0.62, 25.68], [5.39, 2.69, 26.3], [2.69, 0.0, 26.3], [2.08, 2.08, 26.92], [0.61, 4.77, 26.93], [3.31, 4.74, 28.4], [4.76, 2.05, 28.37], [0.0, 5.36, 28.95], [2.68, 2.65, 28.93], [2.06, 0.61, 29.55], [0.62, 3.3, 29.53], [0.23, 3.58, 50.72], [2.6, 5.27, 50.72], [4.12, 1.73, 49.76], [1.42, 4.42, 49.72], [0.56, 0.33, 48.8], [2.28, 3.13, 48.8], [4.93, 3.17, 47.8], [3.31, 0.29, 47.8], [1.43, 1.73, 46.83], [4.12, 4.42, 46.82], [5.38, 5.21, 45.84], [2.86, 3.63, 45.84], [2.89, 0.9, 44.85], [5.35, 2.55, 44.85], [1.42, 4.43, 43.85], [4.12, 1.73, 43.85], [3.3, 2.97, 42.86], [4.94, 0.5, 42.86], [2.25, 0.5, 41.9], [0.6, 2.97, 41.9], [4.12, 4.43, 40.9], [1.42, 1.73, 40.9], [2.66, 2.55, 39.91], [0.2, 0.9, 39.9], [0.19, 3.6, 38.95], [2.66, 5.25, 38.95], [4.12, 1.73, 37.95], [1.42, 4.43, 37.95], [0.6, 0.27, 36.95], [2.25, 3.2, 36.95], [4.9, 3.14, 35.94], [3.33, 0.33, 35.94], [1.42, 1.74, 35.0], [4.12, 4.43, 35.0], [0.0, 5.2, 34.0], [2.86, 3.65, 33.99], [2.87, 0.96, 32.94], [0.01, 2.48, 32.91], [1.44, 4.45, 32.1], [4.11, 1.73, 31.92], [3.27, 2.98, 30.95], [4.88, 0.46, 30.92]], "relaxed_positions_A": [[3.34, 4.75, 6.88], [4.74, 2.06, 6.88], [5.34, 0.07, 7.6], [2.74, 2.76, 7.6], [2.06, 0.66, 8.02], [0.63, 3.36, 8.02], [3.32, 3.32, 9.55], [4.77, 0.63, 9.55], [5.38, 2.69, 10.16], [2.7, 5.38, 10.16], [2.07, 2.06, 10.78], [0.63, 4.76, 10.78], [3.31, 4.77, 12.22], [4.77, 2.08, 12.22], [0.0, 0.0, 12.84], [2.69, 2.69, 12.84], [2.08, 0.62, 13.46], [0.62, 3.31, 13.46], [3.31, 3.31, 14.92], [4.77, 0.62, 14.92], [0.0, 2.69, 15.54], [2.69, 0.0, 15.54], [2.08, 2.08, 16.16], [0.62, 4.77, 16.16], [3.31, 4.77, 17.61], [4.77, 2.08, 17.61], [0.0, 0.0, 18.23], [2.69, 2.69, 18.23], [2.08, 0.62, 18.85], [0.62, 3.31, 18.85], [3.31, 3.31, 20.31], [4.77, 0.62, 20.31], [0.0, 2.69, 20.93], [2.69, 0.0, 20.93], [2.08, 2.08, 21.55], [0.62, 4.77, 21.55], [3.31, 4.77, 23.0], [4.77, 2.08, 23.0], [0.0, 0.0, 23.62], [2.69, 2.69, 23.62], [2.08, 0.62, 24.24], [0.62, 3.31, 24.24], [3.32, 3.32, 25.69], [4.77, 0.62, 25.69], [5.39, 2.69, 26.31], [2.69, -0.0, 26.32], [2.08, 2.07, 26.93], [0.61, 4.77, 26.94], [3.32, 4.74, 28.42], [4.76, 2.04, 28.38], [0.01, 5.35, 28.97], [2.69, 2.65, 28.96], [2.07, 0.62, 29.58], [0.62, 3.3, 29.56], [0.24, 3.6, 50.7], [2.6, 5.29, 50.7], [4.12, 1.74, 49.74], [1.42, 4.44, 49.7], [0.56, 0.34, 48.77], [2.29, 3.14, 48.78], [4.93, 3.18, 47.78], [3.31, 0.31, 47.78], [1.43, 1.74, 46.81], [4.12, 4.44, 46.8], [5.39, 5.23, 45.82], [2.86, 3.65, 45.82], [2.89, 0.92, 44.83], [5.36, 2.57, 44.83], [1.43, 4.44, 43.83], [4.12, 1.75, 43.83], [3.3, 2.98, 42.83], [4.94, 0.51, 42.83], [2.25, 0.51, 41.88], [0.6, 2.98, 41.88], [4.12, 4.44, 40.88], [1.43, 1.74, 40.88], [2.66, 2.56, 39.88], [0.2, 0.92, 39.88], [0.2, 3.61, 38.93], [2.66, 5.26, 38.92], [4.12, 1.74, 37.93], [1.43, 4.44, 37.93], [0.6, 0.28, 36.93], [2.25, 3.21, 36.93], [4.92, 3.16, 35.97], [3.33, 0.33, 35.97], [1.43, 1.75, 34.95], [4.13, 4.44, 35.0], [0.01, 5.21, 34.02], [2.87, 3.66, 34.01], [2.89, 0.96, 32.98], [-0.0, 2.51, 32.93], [1.44, 4.46, 32.1], [4.12, 1.74, 31.93], [3.26, 2.99, 30.97], [4.89, 0.46, 30.95]], "largest_force_eV_per_A": 0.064}, "run_times": ["structure search with the learned potential PET-MAD and D3 (96 atoms): 190 s on 16 vCPUs (AMD EPYC).", "r²SCAN+rVV10 potentials and edges of a bulk crystal in our DFT code, 2 runs (12 atoms): 6 to 13 s each on 16 vCPUs (AMD EPYC).", "HSE06 band edges of a bulk crystal in our DFT code, 2 runs (12 atoms): 9 to 15 s each on 16 vCPUs (AMD EPYC, Intel Xeon).", "r²SCAN+rVV10 relaxation of a slab in our DFT code, 3 runs (42 to 96 atoms): 79 to 693 s each on 16 vCPUs (Intel Xeon).", "r²SCAN+rVV10 single point of a slab in our DFT code, 3 runs (42 to 96 atoms): 41 to 80 s each on 16 vCPUs (AMD EPYC, Intel Xeon)."]}